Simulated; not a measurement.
{"formula": "Ra2Y(BO3)2Cl", "space_group": "P2_1/m", "property": "Bader charges", "method": {"name": "r²SCAN, with Bader's analysis of the density", "program": "our DFT code", "known_error": "In our tests on over 100 crystals, our DFT code's and VASP's mean charges of an element differed by 0.01 e in the median, and by about 0.3 e at most, in perchlorates, where our DFT code's match a calculation with all the electrons."}, "notes": ["A Bader charge is not an oxidation state: in a salt it's usually smaller, and in an alloy it also counts how the atoms share the space.", "Our own script averages the atoms' charges, and gives any maximum of the density on a bond between two like atoms of a non-metal or metalloid to those atoms.", "The values leave out spin–orbit coupling.", "The remaining notes are on the crystal's structure and ground state.", "Nearly all the compounds of Ra from which the hull is built are copies of like elements' compounds, so a missing competing phase is likelier than usual.", "The gap in r²SCAN is typically 20 to 30% too narrow, by our tests."], "structure": {"cell": {"a": 6.497, "b": 5.352, "c": 11.642, "beta": 96.32}, "sites": [["Ra", "2e", 0.0942, 0.25, 0.2041], ["Ra", "2e", 0.3439, 0.25, 0.5779], ["Y", "2e", 0.3487, 0.25, 0.915], ["B", "2e", 0.6228, 0.25, 0.2697], ["B", "2e", 0.7909, 0.25, 0.931], ["O", "2e", 0.4858, 0.25, 0.3517], ["O", "2e", 0.9908, 0.25, 0.9075], ["O", "4f", 0.2986, 0.5284, 0.7687], ["O", "4f", 0.3228, 0.5327, 0.0605], ["Cl", "2e", 0.8519, 0.25, 0.5898]], "relaxed_in": "r²SCAN", "starting_structure": "a guess, made by putting other elements into another crystal's structure, with its cell estimated from like compounds, by learned potentials and a fit to DFT's volumes"}, "values": {"mean_charges_e": {"Ra": 1.66, "Y": 2.31, "B": 2.39, "O": -1.6, "Cl": -0.84}, "mean_basin_volumes_Å3": {"Ra": 28.5, "Y": 12.3, "B": 1.7, "O": 15.9, "Cl": 33.2}}, "ground_state": {"method": "r²SCAN", "program": "our DFT code", "energy_above_hull_meV_per_atom": 0, "magnetic_order": "none"}, "run_times": {"this_property": ["Our DFT code, r²SCAN single point with Bader charges (24 atoms, 108 k-points): 16 s on 16 vCPUs (AMD EPYC)."]}}